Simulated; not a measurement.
{"property": "how strain changes a point defect's energies", "host": "polar Hf0.5Zr0.5O2 with its cations ordered", "formula": "HfZrO4", "defect": "Y on a site of Zr", "symbol": "Y_Zr", "method": "Plane-wave PAW DFT, in a supercell of 144 sites with one k-point away from Γ, Gaussian smearing of 0.01 eV and no symmetry, at 0 K and without vibrations, dispersion or spin–orbit coupling. Each charge starts from its own lowest site, structure and spin, which a search of many sites, rebonded shapes and random moves had found in r²SCAN and HSE06, without strain and with an older build. HSE06 relaxed the atoms to 0.005 eV/Å without strain, and to 0.01 at each strain of the series. DD-r²SCAN and r²SCAN each moved the atoms again, without strain. Each method has its own lattice and elastic constants, and its cutoff's middle is 510 eV in HSE06, 570 eV in DD-r²SCAN and 570 eV in r²SCAN. DD-r²SCAN is a dielectric-dependent global hybrid on r²SCAN, whose 20.5% of exact exchange is the inverse of r²SCAN's optical permittivity. Each relaxed cell was searched for lower electronic states. A strained one starts from the unstrained structure and magnetic order, so another form may come lower under strain. Dipoles come from the stress less the perfect supercell's, averaged over the defect's own symmetry. Charged formation energies have Kumagai and Oba's correction, with r²SCAN's static permittivity and its slope in the strain. Their dipoles take the band edge's own slope, in place of the program's estimated offset.", "known_error": "Against measurements, and as a share of their mean size, HSE06 missed the volumes of 12 dopants in Si, Ge, GaAs and diamond by 20% on average, the pressure shifts of 16 levels in Si, Ge, GaAs and InP by 19%, and the traceless dipoles of 6 defects in Si and diamond by 26%, with every clear sign right. Most of those levels' shifts are largely the band's own. No other host was checked, and so no oxide or nitride.", "definitions": "Strain and stress are positive in tension. The conventional cell's a lies along x and its b in the plane of x and y, and tensors are listed as xx, yy, zz, yz, xz and xy. The elastic dipole is minus the formation energy's slope in the strain, with the atoms' chemical potentials fixed. The relaxation volume is that energy's slope in the pressure, where 1 Å³ is 6.24 meV/GPa. It's the crystal's change of volume at a fixed number of sites. An atom's listed neighbours are only its nearest, and may leave out bonds that are over about a tenth longer. A charged defect's values depend on where its electrons go, and have the Fermi level tied to the valence band's top unless they name the conduction band. Where a strain splits either edge, dipoles and slopes take its mean, while the series takes the highest valence state and the lowest conduction one. Under biaxial strain the crystal is a film on the named plane with a free face, and under uniaxial stress a bar along the named direction with free sides, both by linear elasticity. The values hold only for the printed form and its copies under the host's symmetry. Any form on an unlike site or along an unlike bond wasn't strained, though it can lie close in energy and have slopes of the other sign.", "notes": ["By the search it can also take the charge 0 and +1, at which it wasn't strained."], "host_crystal": {"space_group": "Pc", "a_b_c_Å": {"HSE06": [5.256, 5.046, 5.072], "DD-r²SCAN": [5.242, 5.034, 5.059], "r²SCAN": [5.265, 5.051, 5.078]}, "β_in_HSE06_degrees": 90.2, "volume_per_atom_Å3": {"HSE06": 11.21, "DD-r²SCAN": 11.13, "r²SCAN": 11.25}, "bulk_modulus_GPa": {"HSE06": 215, "DD-r²SCAN": 227, "r²SCAN": 214}, "elastic_constants_in_HSE06_GPa": {"C11": 370, "C12": 141, "C13": 105, "C22": 415, "C23": 132, "C25": 3, "C33": 406, "C35": 3, "C44": 95, "C46": -2, "C55": 88, "C66": 130}, "band_gap_eV": {"HSE06": 5.63, "DD-r²SCAN": 6.36, "r²SCAN": 4.47}, "gap_under_pressure_meV_per_GPa": {"HSE06": 10.9, "DD-r²SCAN": 13.5, "r²SCAN": 13.0}, "dipole_to_add_per_unit_charge_for_the_conduction_band_in_HSE06_eV": [-0.3, 3.6, 4.3, 0.0, 0.6, 0.0]}, "states": [{"charge": -1, "net_spin_μB": 0, "structure_in_HSE06": {"point_group_within_0.1_Å": "1", "in_words": "One Y has 7 O at 2.15 to 2.36 Å, and lies on a site of Zr, which in the perfect crystal has 7 neighbours at a mean 2.16 Å.", "nearest_atoms_Å": ["Y 0.00 0.00 0.00", "O 0.88 1.79 -0.81", "O 1.42 -1.08 1.31", "O -1.86 1.02 -0.81", "O -0.64 1.01 1.93", "O -1.15 -1.46 -1.34", "O -1.31 -1.43 1.30", "O 1.61 -1.09 -1.33"]}, "Bader_charges_and_volumes_in_HSE06": "Y +2.27 e and 11.4 Å³; the perfect host's Hf +2.78 e and 9.7 Å³; the perfect host's O -1.38 e and 11.9 Å³; the perfect host's Zr +2.74 e and 9.8 Å³", "elastic_dipole_eV": {"HSE06": [5.6, 11.4, 10.2, -1.5, -0.7, -0.1], "DD-r²SCAN": [6.2, 11.9, 10.6, -1.5, -0.9, -0.1], "r²SCAN": [5.6, 11.1, 10.1, -1.4, -0.8, -0.1]}, "relaxation_volume_Å3": {"HSE06": 6.6, "DD-r²SCAN": 6.6, "r²SCAN": 6.6}, "relaxation_volume_with_the_Fermi_level_at_the_conduction_band_Å3": {"HSE06": 4.8, "DD-r²SCAN": 4.5, "r²SCAN": 4.5}, "slopes_of_the_formation_energy": {"meV_per_%_of_biaxial_strain": {"(0 0 1)": {"HSE06": -111, "DD-r²SCAN": -117, "r²SCAN": -107}}, "meV_per_%_of_strain_under_uniaxial_stress": {"[1 0 0]": {"HSE06": -6, "DD-r²SCAN": -7, "r²SCAN": -5}}}}], "agreement_of_the_methods": "Each of the defect's volumes and slopes has 3 methods. Of the 3 that aren't close to zero, they agree on every sign, and their range is a median 7% of the largest size.", "series_in_HSE06": {"hydrostatic_pressure": {"volume_change_%": [-1.5, 0.0, 1.5], "pressure_GPa": [3.38, 0.0, -3.06], "band_gap_eV": [5.668, 5.627, 5.598], "charge_-1": {"change_in_formation_energy_meV": [138, 0, -128], "mean_distance_from_Y_to_its_7_nearest_O_Å": [2.258, 2.27, 2.283]}}, "biaxial_strain_on_(0 0 1)": {"strain_%": [-2.0, -1.0, 0.0, 1.0, 2.0], "stress_GPa": [-10.21, -4.89, 0.0, 4.36, 8.01], "volume_change_per_unit_strain": 1.42, "band_gap_eV": [5.648, 5.638, 5.627, 5.625, 5.643], "rise_of_the_valence_top_beyond_its_mean_slope_meV": [0, -1, 0, -4, -19], "charge_-1": {"change_in_formation_energy_meV": [228, 115, 0, -106, -192], "mean_distance_from_Y_to_its_7_nearest_O_Å": [2.247, 2.259, 2.27, 2.283, 2.295]}}, "uniaxial_stress_along_[1 0 0]": {"strain_%": [-1.0, 0.0, 1.0], "stress_GPa": [-3.24, 0.0, 2.98], "volume_change_per_unit_strain": 0.55, "band_gap_eV": [5.607, 5.627, 5.648], "charge_-1": {"change_in_formation_energy_meV": [7, 0, -5], "mean_distance_from_Y_to_its_7_nearest_O_Å": [2.266, 2.27, 2.275]}}}, "run_times": ["HSE06 relaxation and search for lower states of the perfect supercell, in the DFT code (144 atoms): 38 s on one H100.", "HSE06 relaxation and search for lower states, in the DFT code (144 atoms): 38 s on one H200.", "HSE06 relaxations and searches for lower states under strain of the perfect supercell, in the DFT code, 2 runs (144 atoms): 71 to 140 s each on one H200.", "HSE06 relaxations and searches for lower states under strain of the perfect supercell, in the DFT code (144 atoms): 72 s on one H100.", "HSE06 relaxations and searches for lower states under strain, in the DFT code (144 atoms): 253 s on one H200.", "DD-r²SCAN relaxation and search for lower states of the perfect supercell, in the DFT code (144 atoms): 51 s on one H100.", "DD-r²SCAN relaxation and search for lower states, in the DFT code (144 atoms): 63 s on one H200.", "r²SCAN relaxation and search for lower states of the perfect supercell, in the DFT code (144 atoms): 185 s on 8 vCPUs (AMD EPYC).", "r²SCAN relaxation and search for lower states, in the DFT code (144 atoms): 301 s on 8 vCPUs (AMD EPYC)."]}